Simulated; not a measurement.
{"formula": "V7Ru5", "space_group": "Cmmm", "property": "magnetocrystalline anisotropy and orbital moments", "method": {"name": "r²SCAN with spin–orbit coupling, in the projected form, by second variation, summed by tetrahedra, without the spins' canting", "program": "dft", "known_error": "On 20 ferromagnetic metals in our tests, given their measured structures and orders, it had the measured easy direction for 16 and the anisotropy constant within a factor of two for 10, but another order can reverse its sign. r²SCAN has no unique form for spins that can tilt. On 60 random magnets with small cells, in the DFT code but with smearing, older PAW data and coarser k-meshes, the spin–orbit part in its multicollinear form, which we trust less, differed from the projected form's by a median of 21%, and had the other sign for 6."}, "notes": ["In the calculated order, spins are opposed in all of the V1–V3 pairs at 2.54 Å and in all of the V1–V2 pairs at 2.57 Å. An element's sites are numbered as they come in the structure. The real crystal's pattern can be another.", "The anisotropy is for 0 K, and includes the dipolar energy. We haven't tested the orbital moments against measurements."], "caution": "Some of these results are doubtful; see the notes after them.", "structure": {"cell": {"a": 4.217, "b": 12.672, "c": 5.969}, "sites": [["V", "2a", 0, 0, 0], ["V", "4l", 0, 0.5, 0.2454], ["V", "8n", 0, 0.1631, 0.2463], ["Ru", "2d", 0, 0, 0.5], ["Ru", "4i", 0, 0.3321, 0], ["Ru", "4j", 0, 0.3321, 0.5]], "relaxed_in": "r²SCAN", "starting_structure": "a guess, made by putting other elements into another crystal's structure, and relaxing or resizing it with learned potentials"}, "values": {"anisotropy_constant_MJ_per_m3": 0.061, "anisotropy_energy_meV_per_magnetic_atom": 0.0087, "easy_axis": "c", "hard_axis": "a", "direction_is_clear_of_the_k_point_error": false, "spin_magnetisation_T": 0.15, "orbital_moments_μB": {"spins along c": {"V1": -0.003, "V2": -0.008, "V3": -0.006, "Ru1": 0.011, "Ru2": 0.01, "Ru3": 0.01}, "spins along b": {"V1": -0.002, "V2": -0.01, "V3": -0.006, "Ru1": 0.012, "Ru2": 0.01, "Ru3": 0.01}}}, "ground_state": {"method": "r²SCAN", "program": "dft", "energy_above_hull_meV_per_atom": 5, "magnetic_order": "ferrimagnetic"}, "notes_on_the_results": {"notes": ["Spin–orbit coupling is added to the collinear state by second variation. In r²SCAN the spin moments within atomic spheres are V1 −0.65, V2 0.59, V3 0.53, Ru1 −0.20, Ru2 −0.18, Ru3 −0.14 μB.", "The easiest direction comes out as c. Spins along b cost 0.0087 meV per magnetic atom more, and along a, the hardest, 0.0107. The barrier between the first two is K = 0.061 MJ/m³, to within about 0.038 from the k-points and how they are summed. K is too near its error, so which direction is easier isn't settled.", "In meV per magnetic atom, the energy along b less that along c is made of +0.0072 from spin–orbit coupling in second variation with smearing, +0.0015 from removing the smearing and +0.0000 from the dipolar fields between the atoms (without a sample's shape). Half the change in each element's spin–orbit energy is V +0.0013, Ru +0.0057. That splits what two elements cause together equally between them, and would add up to the first part if second order were exact.", "Orbital moments are means over a site's atoms, projected on orthogonalised (Löwdin) atomic orbitals, in second variation, and positive where parallel to the atom's spin.", "The anisotropy field 2|K|/M would be 1.03 T and the hardness 1.86, but no field, magnetic hardness or energy product is given as a value, since K's sign isn't settled.", "The dipolar part is summed over the spin density of the run without spin–orbit coupling. It leaves out each atom's field on itself, taking an atom to be all the points that lie nearest to it.", "In its projected form, r²SCAN sees the spin density only along the direction that is being tested, so a tilt of the spins away from that direction has no exchange field. Symmetry lets the spins cant when they lie along some of these directions. The projected form leaves out the energy of that canting, which can exceed the whole anisotropy, and reverse its sign.", "The finest k-mesh has 2,400 points. The directions' energies are summed on it by tetrahedra, which have no smearing but converge more slowly with the k-mesh. The density, the spin and orbital moments and the elements' shares have a Gaussian smearing of 0.1 eV. The PAW data and the cutoff, of 495 eV, are the defaults of the DFT code.", "The remaining notes are on the crystal's structure and ground state.", "DFT often gives a metal weak moments that the real one lacks, so this one's may not be real."]}, "run_times": {"this_property": ["r²SCAN single point (12 atoms, 300 k-points, spin-polarised): 30 s on 8 vCPUs (Intel Xeon).", "NumPy and SciPy, dipolar sum over the spin density: 5 s on 8 vCPUs (Intel Xeon).", "r²SCAN single point with force-theorem magnetic anisotropy, continued from the converged state (12 atoms, 300 k-points, 2,400-point k-mesh for the non-self-consistent bands, spin-polarised): 6.3 min on 8 vCPUs (Intel Xeon).", "Together these used 55 vCPU-minutes."]}}